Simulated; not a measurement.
{"series": "On the (111) face of a bixbyite oxide, a metal atom takes 3 Cl and then 2 PMe₃", "what_changes": "the compound", "about": "These values are gathered from the members' own records, and the series may have further members that aren't given here. A pair of members is compared in the methods that have both. The methods disagree on it if two put it in opposite orders, each by more than any stated margin, and it's otherwise too close to tell if one is within that margin. Signs are counted likewise. A percentage is null where the mean size is within the margin. Agreement between methods doesn't show that they're right.", "quantities": [{"quantity": "the energy of the whole removal from this site, in eV", "methods_and_checks": ["A model of a step in thermal atomic layer etching. Materials and reagents are varied systematically, so this pair needn't be a known or workable etch. Each value is the energy of its equation's right side less the left, so a large positive one is a very unfavourable step. What isn't in square brackets is a gas. Each gas is the one written molecule, though some would condense or form dimers, as those of Al and Ga do strongly. Plane-wave PAW DFT, with no zero-point terms. Learned potentials proposed the structures, r²SCAN+rVV10 converged them, and any other method is a single point on those. RPBE has no dispersion term, so can put a state that dispersion binds, as it does a large adsorbed molecule, far too high. This sort of step hasn't been checked against measurements on surfaces. With two or more ligands on the atom, one search alone can miss a far lower form. "], "members": [{"member": "In₂O₃", "note": "[surface] + 3 HCl + 2 PMe₃ → [vacancy, 3 H] + InCl₃(PMe₃)₂. Its own record lists a doubt.", "r²SCAN+rVV10": -3.95, "HSE06-D3(BJ)": -4.09, "rev-vdW-DF2": -3.59, "RPBE": -3.1, "ωB97M-V": -3.79}, {"member": "Y₂O₃", "note": "[surface] + 3 HCl + 2 PMe₃ → [vacancy, 3 H] + YCl₃(PMe₃)₂.", "r²SCAN+rVV10": -2.81, "HSE06-D3(BJ)": -2.88, "rev-vdW-DF2": -2.5, "RPBE": -2.47, "ωB97M-V": -2.6}], "agreement": {"margin": 0.03, "all methods but RPBE": {"on_each_member's_sign": {"agree": 2, "disagree": 0}, "on_each_pair's_order": {"agree": 1, "disagree": 0}}, "all methods": {"on_each_member's_sign": {"agree": 2, "disagree": 0}, "on_each_pair's_order": {"agree": 1, "disagree": 0}}, "HSE06-D3(BJ) against r²SCAN+rVV10": {"on_each_member's_sign": {"agree": 2, "disagree": 0}, "on_each_pair's_order": {"agree": 1, "disagree": 0}, "mean_difference": -0.105, "mean_absolute_difference_as_percent_of_the_mean_size": 3.1, "mean_absolute_difference_in_changes_between_members_as_percent_of_their_mean_size": 6.1}, "rev-vdW-DF2 against r²SCAN+rVV10": {"on_each_member's_sign": {"agree": 2, "disagree": 0}, "on_each_pair's_order": {"agree": 1, "disagree": 0}, "mean_difference": 0.335, "mean_absolute_difference_as_percent_of_the_mean_size": 9.9, "mean_absolute_difference_in_changes_between_members_as_percent_of_their_mean_size": 4.4}, "ωB97M-V against r²SCAN+rVV10": {"on_each_member's_sign": {"agree": 2, "disagree": 0}, "on_each_pair's_order": {"agree": 1, "disagree": 0}, "mean_difference": 0.185, "mean_absolute_difference_as_percent_of_the_mean_size": 5.5, "mean_absolute_difference_in_changes_between_members_as_percent_of_their_mean_size": 4.4}, "RPBE against r²SCAN+rVV10": {"on_each_member's_sign": {"agree": 2, "disagree": 0}, "on_each_pair's_order": {"agree": 1, "disagree": 0}, "mean_difference": 0.595, "mean_absolute_difference_as_percent_of_the_mean_size": 17.6, "mean_absolute_difference_in_changes_between_members_as_percent_of_their_mean_size": 44.7}}}, {"quantity": "the energy of the whole removal from the bulk crystal, in eV", "methods_and_checks": ["A model of a step in thermal atomic layer etching. Materials and reagents are varied systematically, so this pair needn't be a known or workable etch. Each value is the energy of its equation's right side less the left, so a large positive one is a very unfavourable step. What isn't in square brackets is a gas. Each gas is the one written molecule, though some would condense or form dimers, as those of Al and Ga do strongly. Plane-wave PAW DFT, with no zero-point terms. Learned potentials proposed the structures, r²SCAN+rVV10 converged them, and any other method is a single point on those. RPBE has no dispersion term, so can put a state that dispersion binds, as it does a large adsorbed molecule, far too high. This sort of step hasn't been checked against measurements on surfaces. With two or more ligands on the atom, one search alone can miss a far lower form. "], "members": [{"member": "In₂O₃", "note": "[In's share of the crystal] + 3 HCl + 2 PMe₃ → InCl₃(PMe₃)₂ + 1.5 H₂O. Its own record lists a doubt.", "r²SCAN+rVV10": -2.72, "HSE06-D3(BJ)": -2.95, "rev-vdW-DF2": -2.67, "RPBE": -2.79, "ωB97M-V": -2.6}, {"member": "Y₂O₃", "note": "[Y's share of the crystal] + 3 HCl + 2 PMe₃ → YCl₃(PMe₃)₂ + 1.5 H₂O.", "r²SCAN+rVV10": -1.4, "HSE06-D3(BJ)": -1.48, "rev-vdW-DF2": -1.26, "RPBE": -1.59, "ωB97M-V": -1.23}], "agreement": {"margin": 0.03, "all methods but RPBE": {"on_each_member's_sign": {"agree": 2, "disagree": 0}, "on_each_pair's_order": {"agree": 1, "disagree": 0}}, "all methods": {"on_each_member's_sign": {"agree": 2, "disagree": 0}, "on_each_pair's_order": {"agree": 1, "disagree": 0}}, "HSE06-D3(BJ) against r²SCAN+rVV10": {"on_each_member's_sign": {"agree": 2, "disagree": 0}, "on_each_pair's_order": {"agree": 1, "disagree": 0}, "mean_difference": -0.155, "mean_absolute_difference_as_percent_of_the_mean_size": 7.5, "mean_absolute_difference_in_changes_between_members_as_percent_of_their_mean_size": 11.4}, "rev-vdW-DF2 against r²SCAN+rVV10": {"on_each_member's_sign": {"agree": 2, "disagree": 0}, "on_each_pair's_order": {"agree": 1, "disagree": 0}, "mean_difference": 0.095, "mean_absolute_difference_as_percent_of_the_mean_size": 4.6, "mean_absolute_difference_in_changes_between_members_as_percent_of_their_mean_size": 6.8}, "ωB97M-V against r²SCAN+rVV10": {"on_each_member's_sign": {"agree": 2, "disagree": 0}, "on_each_pair's_order": {"agree": 1, "disagree": 0}, "mean_difference": 0.145, "mean_absolute_difference_as_percent_of_the_mean_size": 7.0, "mean_absolute_difference_in_changes_between_members_as_percent_of_their_mean_size": 3.8}, "RPBE against r²SCAN+rVV10": {"on_each_member's_sign": {"agree": 2, "disagree": 0}, "on_each_pair's_order": {"agree": 1, "disagree": 0}, "mean_difference": -0.13, "mean_absolute_difference_as_percent_of_the_mean_size": 6.3, "mean_absolute_difference_in_changes_between_members_as_percent_of_their_mean_size": 9.1}}}]}